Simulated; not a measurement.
{"formula": "Ca4AcO(BO3)3", "space_group": "Cm", "property": "Bader charges", "method": {"name": "r²SCAN, with Bader's analysis of the density", "program": "our DFT code", "known_error": "In our tests on over 100 crystals, our DFT code's and VASP's mean charges of an element differed by 0.01 e in the median, and by about 0.3 e at most, in perchlorates, where our DFT code's match a calculation with all the electrons."}, "notes": ["Sites are numbered by element in the order of the structure's list, and are given only where an element's atoms differ by 0.05 e or more.", "A Bader charge is not an oxidation state: in a salt it's usually smaller, and in an alloy it also counts how the atoms share the space.", "Our own script averages the atoms' charges, and gives any maximum of the density on a bond between two like atoms of a non-metal or metalloid to those atoms.", "The values leave out spin–orbit coupling.", "The remaining notes are on the crystal's structure and ground state.", "The gap in r²SCAN is typically 20 to 30% too narrow, by our tests."], "structure": {"cell": {"a": 8.229, "b": 16.082, "c": 3.671, "beta": 101.29}, "sites": [["Ca", "4b", 0, 0.1152, 0], ["Ca", "4b", 0.1326, 0.3196, 0.3424], ["Ac", "2a", 0.3515, 0, 0.6611], ["B", "2a", 0.7469, 0, 0.3784], ["B", "4b", 0.3139, 0.1973, 0.7586], ["O", "2a", 0.1624, 0, 0.0748], ["O", "2a", 0.5757, 0, 0.2784], ["O", "4b", 0.165, 0.1679, 0.5586], ["O", "4b", 0.3176, 0.2722, 0.9404], ["O", "4b", 0.3299, 0.4251, 0.4276], ["O", "4b", 0.4582, 0.152, 0.7697]], "relaxed_in": "r²SCAN", "starting_structure": "a guess, made by putting other elements into another crystal's structure, and relaxing or resizing it with learned potentials"}, "values": {"mean_charges_e": {"Ca": 1.62, "Ac": 2.29, "B": 2.4, "O": -1.6}, "charges_of_unlike_sites_e": {"O1": -1.47, "O2": -1.61, "O3": -1.61, "O4": -1.61, "O5": -1.61, "O6": -1.61}, "mean_basin_volumes_Å3": {"Ca": 12.1, "Ac": 21.3, "B": 1.7, "O": 16.4}}, "ground_state": {"method": "r²SCAN", "program": "our DFT code", "energy_above_hull_meV_per_atom": 22, "magnetic_order": "none"}, "run_times": {"this_property": ["Our DFT code, r²SCAN single point with Bader charges (18 atoms, 180 k-points): 25 s on 16 vCPUs (Intel Xeon)."]}}